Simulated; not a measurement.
{"film": "amorphous InGaZnO₄", "defect": "an oxygen vacancy", "series": "Oxygen vacancies in amorphous InGaZnO₄, from site to site", "method": "Plane-wave PAW DFT in our DFT code, at the one k-point (¼, ¼, ¼) and at the film's own fixed lattice. r²SCAN found the structures, with the middle of a smooth cutoff at 330 eV in the searches and then at 540 eV. HSE06, DD-PBE0 and HISS are single points at those structures, at 510 eV. DD-PBE0 has 1/ε∞ = 0.276 of exact exchange, by the film's calculated ε∞, and HISS is a double range-separated hybrid. An even number of electrons was relaxed without spin, and then tested for a lower magnetic state in r²SCAN, but in the hybrids only at saddles with a narrow gap. \"HSE06, relaxed\" is no single point, but has each structure converged again in HSE06. At each charge DFT relaxed starting structures about the site, and for a full shell that stayed there a learned potential proposed more. The lowest form at the site was taken, which needn't be the lowest in the cell. Where hops were searched, it then settled, step by step, into any lower minimum that it reaches with its electrons kept, either over less than 0.2 eV or, if that minimum is no hop away, by a way no higher than its lowest hop. Values are for the settled form unless they say otherwise. A vacancy lies at that O site of the perfect film which is left over when all O are matched to those by the least movement, so it can move while trapped electrons stay on some of the same metals. An ionised one often settles at another site, and its main level then includes that move. Annealing, which wasn't done, would let an ionised one find lower sites and the glass close up further about it, and so raise its levels. A hop moves an O or H by over 1.5 Å to another site, or changes what an H is bonded to. It keeps any trapped electrons at every minimum and saddle on its way, and in r²SCAN has a barrier back of at least 0.15 eV. Its barrier is r²SCAN's highest saddle over the start, with no zero-point energy or correction for images. Where it has several, those within 0.1 eV of that one were tested too, and some lower ones, as where its prefactor is large. Its rate adds the waiting time over any of them that lengthens the wait by a quarter or more in some method. An untested one may still be the slowest. A rate is along that one way, and counts no time in any minimum but the start. A hop's end may fall further. A single hop may be undone, so these aren't the activation energies of diffusion. Climbing-image nudged elastic bands (NEBs) ran towards the likeliest neighbouring minima. A saddle was sought at each hump, and any that converged was relaxed down both sides, until saddles, or NEBs with no hump, joined the two ends, or a few rounds had run. The lowest hops found are given, with each sort of end in turn. Rates are from harmonic transition-state theory with quantum modes and no thermal expansion, times Skodje and Truhlar's tunnelling factor for a parabolic barrier. A prefactor is one saddle's rate divided by exp(−barrier/kT), so it includes the zero-point energy, which the barrier leaves out. Every method's rate has r²SCAN's prefactor, in which any other mode within 15 cm⁻¹ of zero counts as 15. The modes are the whole cell's, at the lower cutoff. Structures and charges are r²SCAN's. In, Ga and Zn count as bonded to O within 2.65, 2.35 and 2.5 Å, and to H within 2.45, 2.2 and 2.25. A bond to O is broken or made if it passes that by 0.15 Å on both sides. Coordinates are in Å from the O, the vacant site, the H or the middle of two H.", "film's_making": "The film is modelled by 8 cubic, periodic and stoichiometric cells of 168 atoms, with no surface and no hydrogen of their own. A learned potential cooled each from a melt, at 10 K/ps from 1,900 to 700 K, at no pressure. r²SCAN relaxed the cells to zero pressure, though a cube keeps a shear stress of about 1 GPa, and aged them: it put a vacancy (neutral, and +2) or a proton at each O, or a hydride beside each metal atom, relaxed, undid that and relaxed again, and kept any form that was over 0.04 eV lower with no O–O or metal–metal bond. A wider search can still find lower ones. A sputtered or ALD film isn't made so, and its structure may differ.", "known_errors": "At 34 sites r²SCAN's search was repeated with twice the effort and another seed. Of their 50 lowest barriers, 37 stayed within 0.05 eV. The rest moved by a median of 24%, and three several-fold, mostly as the defect began in another form. At the full cutoff and with opposite finite differences, 12 hops' r²SCAN prefactors moved by 0.08 of a decade (root mean square; 20%), but the harmonic approximation itself wasn't tested. Converged again in cells eight times as large, in r²SCAN at the lower cutoff, 61 barriers moved by 0.10 eV (root mean square; 12% of their mean), and most where the defect rearranges the film widely. Nine more had saddles whose filled level lay over r²SCAN's conduction edge or within 0.3 eV of it, and at least four of those ionised. Even with their electrons kept at the defect, the nine fell by 25% on average (17% in HSE06 at those structures), and two by over 75%. At the same structures, 31 r²SCAN barriers differed in VASP by 0.05 eV (root mean square; 6%). Against the RPA at the same structures, 36 barriers of defects with H were on average 12% lower in r²SCAN, and 7 to 8% in HSE06 and DD-PBE0, while HISS's scattered by 12%. For 24 of bare vacancies, the root mean square difference was 5% in HSE06 and DD-PBE0, 10% in r²SCAN and 14% in HISS. ", "lab_check": "We found no measured barrier or rate that is known to be this defect's, so these values are unchecked. Models of films' anneals and transistors' drift that were built on like calculations have missed their tests against measurements.", "cell": {"atoms": "In24 Ga24 Zn24 O96", "side_Å": 12.92, "film's_density_g/cm³": 5.84}, "site": "cell 3, site 145 (Ga2Zn), an O that was chosen at random, apart from its cell's others", "charges": [{"charge": "+2", "start": {"vacant_O_site_in_the_perfect_film": {"its_metals_(and_how_many_O_each_has)": "Ga at 1.85 Å (5 O), Ga at 1.86 Å (4 O), Zn at 2.11 Å (5 O)", "Bader_charge_e": -1.3, "electron's_potential_energy_over_the_mean_at_O_eV": 0.3}}, "search": "13 relaxations at neighbouring places, 43 NEBs and 41 saddles", "hops": [{"hop": "the vacancy moves", "saddles_on_the_way": 7, "at_the_highest": "a rearrangement on the way", "film's_change": {"furthest_move": "O by 2.74 Å", "move_over_0.5_Å": "16 O, 3 In, 2 Ga and 1 Zn", "bonds_broken": "6 In–O, 4 Ga–O and 4 Zn–O", "bonds_made": "7 In–O, 4 Ga–O and 5 Zn–O"}, "saddle": {"its_unstable_mode_moves_most": "O", "moving_O's_metals": "Zn at 1.92 Å (4 O), Zn at 2.00 Å (5 O), In at 2.15 Å (6 O)", "atoms_within_3.5_Å_of_the_moving_O_xyz": "O 0.00 0.00 0.00; Zn -1.45 -1.01 -0.75; Zn 1.12 0.36 1.61; In -1.12 1.81 0.35; Ga 1.35 0.99 -1.81; O -0.07 2.17 -1.67; O -2.60 0.69 -0.85; O 2.70 0.46 -0.69; O 0.31 2.23 1.77; O 2.21 -1.34 1.63; O -1.19 -0.81 -2.78; O 1.45 -2.65 -1.48; In 3.00 -1.66 -0.32; O 0.35 -0.05 3.43; O -2.45 -1.61 1.90", "imaginary_wavenumber_cm⁻¹": 68}, "end": {"metals_about_the_emptied_site": "InGa2"}, "end_over_the_start_eV": {"r²SCAN": -0.5, "HSE06": -0.51, "DD-PBE0": -0.49, "HISS": -0.41}, "barrier_eV": {"r²SCAN": 0.49, "HSE06": 0.48, "DD-PBE0": 0.47, "HISS": 0.4, "HSE06, relaxed": 0.48}, "barrier's_range_across_methods": {"eV": 0.09, "percent_of_their_mean": 18}, "zero-point_change_eV": 0.0, "other_saddles_that_slow_it": [{"over_r²SCAN's_highest_eV": {"r²SCAN": -0.06, "HSE06": -0.11, "DD-PBE0": -0.13, "HISS": -0.24}, "imaginary_wavenumber_cm⁻¹": 52, "zero-point_change_eV": 0.04, "prefactor_THz": {"100 °C": 6.9, "250 °C": 9.5, "400 °C": 11.0}}, {"over_r²SCAN's_highest_eV": {"r²SCAN": -0.08, "HSE06": -0.03, "DD-PBE0": -0.02, "HISS": 0.08}, "imaginary_wavenumber_cm⁻¹": 93, "zero-point_change_eV": -0.01, "prefactor_THz": {"100 °C": 20.0, "250 °C": 19.0, "400 °C": 19.0}}, {"over_r²SCAN's_highest_eV": {"r²SCAN": -0.1, "HSE06": -0.09, "DD-PBE0": -0.09, "HISS": -0.05}, "imaginary_wavenumber_cm⁻¹": 58, "zero-point_change_eV": 0.01, "prefactor_THz": {"100 °C": 1.5, "250 °C": 1.6, "400 °C": 1.7}}, {"over_r²SCAN's_highest_eV": {"r²SCAN": -0.14, "HSE06": -0.04, "DD-PBE0": -0.01, "HISS": 0.17}, "imaginary_wavenumber_cm⁻¹": 101, "zero-point_change_eV": -0.03, "prefactor_THz": {"100 °C": 31.0, "250 °C": 27.0, "400 °C": 25.0}}, {"over_r²SCAN's_highest_eV": {"r²SCAN": -0.31, "HSE06": -0.3, "DD-PBE0": -0.3, "HISS": -0.22}, "imaginary_wavenumber_cm⁻¹": 72, "zero-point_change_eV": 0.01, "prefactor_THz": {"100 °C": 0.71, "250 °C": 0.73, "400 °C": 0.74}}], "rates": {"100 °C": {"prefactor_THz": 100.0, "log10_of_the_rate_per_second": {"r²SCAN": 6.6, "HSE06": 6.7, "DD-PBE0": 6.6, "HISS": 5.7, "HSE06, relaxed": 6.6}, "range_in_decades": 1.0}, "250 °C": {"prefactor_THz": 120.0, "log10_of_the_rate_per_second": {"r²SCAN": 8.2, "HSE06": 8.3, "DD-PBE0": 8.3, "HISS": 7.8, "HSE06, relaxed": 8.2}, "range_in_decades": 0.5}, "400 °C": {"prefactor_THz": 120.0, "log10_of_the_rate_per_second": {"r²SCAN": 9.1, "HSE06": 9.1, "DD-PBE0": 9.1, "HISS": 8.9, "HSE06, relaxed": 9.1}, "range_in_decades": 0.3}}, "notes": ["At the end, relaxing in HSE06 led to another structure, with a move of 0.8 Å, so that has no value.", "Its rates count the other saddles given too, while the barrier and the prefactor beside them are those of r²SCAN's highest alone. A height over it is from single points at both saddles, as the search left them, with spin tested only at a narrow gap. Relaxed HSE06 takes HSE06's."]}, {"hop": "the vacancy moves", "saddles_on_the_way": 3, "film's_change": {"furthest_move": "O by 1.89 Å", "move_over_0.5_Å": "6 O, 1 In, 4 Ga and 1 Zn", "bonds_broken": "4 In–O, 2 Ga–O and 2 Zn–O", "bonds_made": "3 In–O, 4 Ga–O and 1 Zn–O"}, "saddle": {"its_unstable_mode_moves_most": "O", "moving_O's_metals": "Ga at 1.84 Å (4 O), Ga at 1.91 Å (5 O)", "atoms_within_3.5_Å_of_the_moving_O_xyz": "O 0.00 0.00 0.00; Ga -1.79 -0.24 -0.32; Ga 0.76 -1.53 -0.85; O -1.33 -1.79 -1.31; Ga 0.73 2.47 0.91; O -0.57 1.78 2.01; O 2.58 -1.30 -0.19; Zn 0.36 0.30 2.88; O 1.13 -1.04 -2.59; O -2.82 0.01 1.22; O 2.21 2.25 -0.18; Zn 3.25 0.55 0.00; O 0.85 -2.98 1.23; O 2.17 -0.19 2.72", "imaginary_wavenumber_cm⁻¹": 81}, "end": {"metals_about_the_emptied_site": "Ga3"}, "end_over_the_start_eV": {"r²SCAN": -0.04, "HSE06": -0.12, "DD-PBE0": -0.1, "HISS": -0.08, "HSE06, relaxed": -0.13}, "barrier_eV": {"r²SCAN": 0.63, "HSE06": 0.66, "DD-PBE0": 0.7, "HISS": 0.86, "HSE06, relaxed": 0.66}, "barrier's_range_across_methods": {"eV": 0.23, "percent_of_their_mean": 33}, "zero-point_change_eV": -0.05, "rates": {"100 °C": {"prefactor_THz": 120.0, "log10_of_the_rate_per_second": {"r²SCAN": 5.5, "HSE06": 5.1, "DD-PBE0": 4.6, "HISS": 2.4, "HSE06, relaxed": 5.2}, "range_in_decades": 3.1}, "250 °C": {"prefactor_THz": 98.0, "log10_of_the_rate_per_second": {"r²SCAN": 7.9, "HSE06": 7.6, "DD-PBE0": 7.2, "HISS": 5.7, "HSE06, relaxed": 7.7}, "range_in_decades": 2.2}, "400 °C": {"prefactor_THz": 91.0, "log10_of_the_rate_per_second": {"r²SCAN": 9.2, "HSE06": 9.0, "DD-PBE0": 8.7, "HISS": 7.5, "HSE06, relaxed": 9.0}, "range_in_decades": 1.7}}}, {"hop": "the vacancy moves", "saddles_on_the_way": 1, "film's_change": {"furthest_move": "O by 2.09 Å", "move_over_0.5_Å": "6 O and 2 In", "bonds_broken": "4 In–O and 2 Zn–O", "bonds_made": "3 In–O, 1 Ga–O and 1 Zn–O"}, "saddle": {"its_unstable_mode_moves_most": "O", "moving_O's_metals": "Ga at 1.83 Å (4 O), In at 2.07 Å (5 O)", "atoms_within_3.5_Å_of_the_moving_O_xyz": "O 0.00 0.00 0.00; Ga 0.99 -1.35 0.75; In -0.80 0.34 -1.88; Zn 0.86 2.42 0.09; O 0.00 -1.15 2.36; O 0.26 2.02 1.88; In -1.99 -1.20 1.60; O -0.02 2.33 -1.66; O 0.62 -1.17 -2.60; O 0.77 -2.80 -0.37; Ga 0.46 0.56 3.13; O -2.82 0.79 1.49; O -2.08 -1.33 -2.23; Ga -1.60 2.24 1.88; In -0.64 -2.76 -1.87", "imaginary_wavenumber_cm⁻¹": 146}, "end": {"metals_about_the_emptied_site": "In3Ga"}, "end_over_the_start_eV": {"r²SCAN": -0.01, "HSE06": -0.02, "DD-PBE0": 0.0, "HISS": 0.04, "HSE06, relaxed": -0.03}, "barrier_eV": {"r²SCAN": 0.8, "HSE06": 0.78, "DD-PBE0": 0.79, "HISS": 0.83, "HSE06, relaxed": 0.77}, "barrier's_range_across_methods": {"eV": 0.06, "percent_of_their_mean": 8}, "zero-point_change_eV": 0.0, "rates": {"100 °C": {"prefactor_THz": 12.0, "log10_of_the_rate_per_second": {"r²SCAN": 2.3, "HSE06": 2.5, "DD-PBE0": 2.4, "HISS": 1.8, "HSE06, relaxed": 2.7}, "range_in_decades": 0.9}, "250 °C": {"prefactor_THz": 12.0, "log10_of_the_rate_per_second": {"r²SCAN": 5.4, "HSE06": 5.5, "DD-PBE0": 5.4, "HISS": 5.0, "HSE06, relaxed": 5.7}, "range_in_decades": 0.6}, "400 °C": {"prefactor_THz": 12.0, "log10_of_the_rate_per_second": {"r²SCAN": 7.1, "HSE06": 7.2, "DD-PBE0": 7.2, "HISS": 6.8, "HSE06, relaxed": 7.3}, "range_in_decades": 0.5}}}]}, {"charge": "0", "start": {"vacant_O_site_in_the_perfect_film": {"its_metals_(and_how_many_O_each_has)": "Ga at 1.85 Å (5 O), Ga at 1.86 Å (4 O), Zn at 2.11 Å (5 O)", "Bader_charge_e": -1.3, "electron's_potential_energy_over_the_mean_at_O_eV": 0.3}, "trapped_electrons": {"of_the_highest_filled_level": "Ga with 3 O has 21% (and gains 0.69 e), Zn with 3 O has 20% (and gains 0.47 e)", "closest_of_those_metals": "Ga–Zn at 2.49 Å, against 3.02 in the perfect film"}}, "search": "14 relaxations at neighbouring places, 14 NEBs and 16 saddles", "ionising": "It can give electrons to the conduction band. In r²SCAN the lowest such way found has its top 1.44 eV over the start. That is only an upper bound, and has no rate, since the band lies well over its true edge at this k-point. That way is lower than any hop that was found at this charge, so in r²SCAN it would probably ionise first.", "hops": [{"hop": "the O about it rearrange, while its electrons stay on the same two metals", "saddles_on_the_way": 1, "film's_change": {"furthest_move": "O by 2.42 Å", "move_over_0.5_Å": "5 O, 5 Zn and 1 Ga", "bonds_broken": "3 Ga–O and 7 Zn–O", "bonds_made": "1 Ga–O and 5 Zn–O"}, "saddle": {"its_unstable_mode_moves_most": "O", "moving_O's_metals": "Zn at 1.92 Å (4 O), Zn at 1.93 Å (3 O), Zn at 2.25 Å (3 O)", "imaginary_wavenumber_cm⁻¹": 171}, "end": {"metals_about_the_emptied_site": "GaZn2"}, "end_over_the_start_eV": {"r²SCAN": 1.46, "HSE06": 1.34, "DD-PBE0": 1.34, "HISS": 1.29, "HSE06, relaxed": 1.34}, "barrier_eV": {"r²SCAN": 2.55, "HSE06": 2.64, "DD-PBE0": 2.68, "HISS": 2.86, "HSE06, relaxed": 2.64}, "barrier's_range_across_methods": {"eV": 0.31, "percent_of_their_mean": 12}, "zero-point_change_eV": -0.06, "rates": {"100 °C": {"prefactor_THz": 730.0, "log10_of_the_rate_per_second": {"r²SCAN": -19.6, "HSE06": -20.8, "DD-PBE0": -21.4, "HISS": -23.7, "HSE06, relaxed": -20.8}, "range_in_decades": 4.2}, "250 °C": {"prefactor_THz": 670.0, "log10_of_the_rate_per_second": {"r²SCAN": -9.7, "HSE06": -10.6, "DD-PBE0": -11.0, "HISS": -12.7, "HSE06, relaxed": -10.6}, "range_in_decades": 3.0}, "400 °C": {"prefactor_THz": 650.0, "log10_of_the_rate_per_second": {"r²SCAN": -4.3, "HSE06": -4.9, "DD-PBE0": -5.3, "HISS": -6.6, "HSE06, relaxed": -5.0}, "range_in_decades": 2.3}}}]}], "note_on_the_runs": "A run of rough relaxations has up to four, with the time of all and the steps of the longest.", "run_times": ["rough r²SCAN relaxations of a search, in our DFT code, 8 runs (167 atoms): 76 to 377 s each on 8 vCPUs (AMD EPYC).", "rough r²SCAN bands, with their saddles and descents, in our DFT code, 57 runs (167 atoms): 106 to 1,568 s each on 8 vCPUs (AMD EPYC, Intel Xeon).", "r²SCAN saddle search and single point, in our DFT code, 5 runs (167 atoms): 261 to 663 s each on 8 vCPUs (AMD EPYC, Intel Xeon).", "single points in HSE06, DD-PBE0, HISS, with the search for lower states, in our DFT code, 2 runs (167 atoms): 46 s each on one H100.", "HSE06 saddle search and single point, in our DFT code (167 atoms): 34 s on one H100.", "r²SCAN relaxation and single point, in our DFT code, 4 runs (167 atoms): 198 to 538 s each on 8 vCPUs (AMD EPYC, Intel Xeon).", "HSE06 relaxation and single point, in our DFT code (167 atoms): 26 s on one H100.", "the whole cell's rough r²SCAN force constants, by finite differences, in our DFT code, 5 runs (167 atoms): 155 to 214 s each on one H200.", "the whole cell's rough r²SCAN force constants, by finite differences, in our DFT code, 7 runs (167 atoms): 171 to 200 s each on one H100.", "single points in HSE06, DD-PBE0, HISS, with the search for lower states, in our DFT code, 6 runs (167 atoms): 38 to 62 s each on one H200.", "HSE06 saddle search and single point, in our DFT code, 3 runs (167 atoms): 25 to 32 s each on one H200.", "HSE06 relaxation and single point, in our DFT code, 3 runs (167 atoms): 20 to 21 s each on one H200.", "single points in r²SCAN, HSE06, DD-PBE0, HISS, with the search for lower states, in our DFT code, 7 runs (167 atoms): 40 to 71 s each on one H100."]}